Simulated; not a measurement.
{"title": "Diffusion of Cu through hexagonal NbN, as an interstitial", "series": ["Cu in conducting nitrides, between the sites", "Guests in hexagonal NbN, between the sites"], "method": "Plane-wave PAW DFT in our DFT code, in a neutral periodic cell of the ideal crystal, of fixed size, at 0 K, with no zero-point energy or spin–orbit coupling. The learned potentials PET-MAD-S 1.6 and PET-OMat-S 1.0 proposed starting structures, and give none of the values. r²SCAN relaxed them with quicker settings: a 2×2×2 k-mesh, a smearing of 0.2 eV, coarser grids, larger cores for a host's late metals, and plane waves that fade out around 390 eV. r²SCAN's energies are single points at those structures, on a 6×6×6 mesh (interpolated from a coarser one) with that cutoff at 510 eV and a search for lower electronic and magnetic states, and are extrapolated from a smearing of 0.1 eV to none. PBEsol, RPBE and optB86b-vdW gave single points on the coarse mesh, with spin only where r²SCAN has moments and with those structures stretched to each one's own lattice, and take r²SCAN's correction for the mesh. HSE06 did likewise at r²SCAN's lattice, for r²SCAN's lowest form and highest saddle alone, though a hybrid on so coarse a mesh is unreliable in a conductor.", "search": "As the barrier was high, each potential led a search of its own. In the one that is kept, the potential found 6 forms and tried 76 paths between them. Over both, r²SCAN made 30 relaxations, screened the saddles that could matter by single points, and made 15 climbing-image elastic bands, from bent starts. No saddle's vibrations were calculated. The search lets the guest push out a host atom that stays near, but adds no other defect to the ideal crystal. This is diffusion through the perfect lattice, while in a real film grain boundaries are often much faster.", "definitions": "The migration barrier is the highest saddle of the lowest path found on which the guest can travel without end, over the defect's lowest form. The highest saddle over the guest's own element is the solution energy plus the barrier. The guest comes from face-centred cubic Cu. A relaxation volume is by how much the defect would swell the crystal at a fixed shape (which the bulk modulus also assumes), and directions are on the conventional cell's three axes.", "known_errors": "Interstitials' barriers in compounds haven't been checked against measurements. In tests, a final mesh 1.6 times as dense moved 9 barriers by 0.01 eV on average (0.4% of their size, and 0.03 eV at most), and 21 vacancies' formation energies by 0.03 eV on average (1.4% of their size, and 0.13 eV at most). Cells of twice the size moved 14 barriers by 0.09 eV on average (3.0% of their size, and 0.39 eV at most), and 12 vacancies' formation energies by 0.07 eV on average (2.3% of their size, and 0.29 eV at most). VASP in our DFT code's place moved 7 barriers by 0.01 eV on average (0.3% of their size, and 0.02 eV at most), and 4 vacancies' formation energies by 0.01 eV on average (0.3% of their size, and 0.02 eV at most). The search can miss a lower path or form. Of 53 routes that a test searched again, twice as hard and with other potentials, 4 ended with a saddle or a resting form over 0.1 eV lower, and 2 with one that much higher, by up to 23% of the barrier. ", "host": {"name": "hexagonal NbN", "structure": "WC type", "space_group": "P-6m2 (187)", "r²SCAN lattice constants, Å": [2.953, 2.953, 2.876], "r²SCAN bulk modulus, GPa": 332, "supercell": "128 sites, at least 11.5 Å from their images", "formation energy, eV per atom": {"r²SCAN": -1.33, "PBEsol": -1.33, "RPBE": -0.95, "optB86b-vdW": -1.34}, "r²SCAN mean Bader charges, e": {"Nb": 1.59, "N": -1.59}, "r²SCAN chemical potentials, in eV from the pure elements'": {"Nb-rich": {"Nb": 0.0, "N": -2.66}, "N-rich": {"Nb": -2.66, "N": 0.0}}}, "values": {"migration barrier, eV": {"r²SCAN": 4.2, "PBEsol": 4.01, "RPBE": 3.68, "optB86b-vdW": 3.9, "HSE06": 4.38}, "solution energy, eV": {"r²SCAN": 6.92, "PBEsol": 6.91, "RPBE": 6.88, "optB86b-vdW": 6.92}, "highest saddle over the guest's own element, eV": {"r²SCAN": 11.12, "PBEsol": 10.92, "RPBE": 10.56, "optB86b-vdW": 10.82}, "directions": "That barrier is for travel within the (0 0 1) plane or any equivalent.", "migration barrier in all three dimensions (an upper bound), eV": {"r²SCAN": 4.47, "PBEsol": 4.49, "RPBE": 4.11, "optB86b-vdW": 4.37}, "agreement": "r²SCAN, PBEsol, RPBE and optB86b-vdW put the migration barrier from 3.68 to 4.20 eV, a spread of 12% of r²SCAN's value."}, "rates": {"about": "Each is log₁₀ of a rate in s⁻¹, as ν exp(−E/kT) with that functional's energy. ν is 9.1 THz, the frequency in a sine-shaped well of the limiting hop's r²SCAN height, length and mass. That leaves out the entropy and the number of equivalent hops, which can add two or more decades, and an error of 0.1 eV is 0.75 decades at 400 °C.", "one interstitial's passages over the highest saddle": {"100 °C": {"r²SCAN": -43.7, "PBEsol": -41.2, "RPBE": -36.7, "optB86b-vdW": -39.7}, "400 °C": {"r²SCAN": -18.5, "PBEsol": -17.1, "RPBE": -14.6, "optB86b-vdW": -16.2}, "800 °C": {"r²SCAN": -6.8, "PBEsol": -5.9, "RPBE": -4.3, "optB86b-vdW": -5.4}}}, "the lowest form, in r²SCAN": {"form": "The guest lies off the sites, 1.7 Å from the nearest.", "guest's nearest atoms' distances, Å": {"N": [1.86, 1.86, 1.86], "Nb": [2.36, 2.36, 2.36, 2.36, 2.36, 2.36]}, "guest's Bader charge, e": -0.1, "guest's Bader volume, Å³": 8.7, "guest's moment, μB": 0.0, "relaxation volume, Å³": 14.2, "atoms around the guest (x y z from it, Å)": "N 0.00 -1.86 0.00; N 1.61 0.93 0.00; N -1.61 0.93 0.00; Nb 1.58 -0.91 1.50; Nb -1.58 -0.91 1.50; Nb 0.00 1.82 1.50; Nb 1.58 -0.91 -1.51; Nb -1.58 -0.91 -1.51; Nb 0.00 1.82 -1.51; N 1.49 0.86 2.89; N 0.00 -1.72 2.89; N -1.49 0.86 2.89; N 0.00 -1.72 -2.89; N 1.49 0.86 -2.89; N -1.49 0.86 -2.89; N 2.97 -1.72 0.00; N -2.98 -1.72 0.00; N 0.00 3.44 0.00"}, "the highest saddle, in r²SCAN": {"on a hop in which": "an atom of N moves 1.83 Å and the guest moves 1.76 Å", "guest's nearest atoms' distances, Å": {"N": [1.78], "Nb": [2.21, 2.24]}, "guest's Bader charge, e": -0.32, "guest's Bader volume, Å³": 10.7, "guest's moment, μB": 0.0, "relaxation volume, Å³": 18.1, "atoms around the guest (x y z from it, Å)": "N 1.64 -0.46 0.53; Nb -1.03 1.21 -1.54; Nb -1.02 1.22 1.57; Nb 0.70 -1.67 -1.46; N -2.41 0.27 0.02; Nb 0.58 -1.75 1.58; N -0.85 -2.42 0.04; Nb 2.08 1.02 -1.41; Nb 2.09 1.17 1.50; N 0.60 0.21 -2.89; N -0.93 2.82 0.03; N 0.56 0.25 2.97; Nb -2.33 -1.48 -1.42; Nb -2.35 -1.48 1.46; N 2.15 -2.60 -0.08; N 2.06 2.75 0.03"}, "path": {"about": "Energies here are r²SCAN's with the quicker settings, over form A, which is the lowest with the final ones. These hops can be repeated without end, and each round advances the guest by 2.95 Å along [1 1 0] on average.", "forms": {"A": {"energy, eV": 0.0, "form": "The guest lies off the sites, 1.7 Å from the nearest."}, "B": {"energy, eV": 2.97, "form": "The guest is on a site of N, 0.11 Å from its centre. An atom of N lies off the sites, 1.79 Å from the guest."}}, "hops": [{"from": "A", "to": "B", "in which": "an atom of N moves 1.83 Å and the guest moves 1.76 Å", "top, eV": 4.18}, {"from": "B", "to": "A", "in which": "an atom of N moves 1.83 Å and the guest moves 1.76 Å", "top, eV": 4.18}]}, "run_times": ["r²SCAN relaxation of the perfect supercell, in our DFT code (128 atoms): 78 s on 16 vCPUs (AMD EPYC).", "r²SCAN single points at the full cutoff, on the fine mesh with a search for lower electronic states, and on the coarse mesh, in our DFT code, 4 runs (128 to 129 atoms): 542 to 937 s each on 16 vCPUs (AMD EPYC).", "single points in PBEsol, RPBE, optB86b-vdW, in our DFT code, 2 runs (128 to 129 atoms): 111 to 407 s each on 8 vCPUs (AMD EPYC).", "relaxations of a reference crystal or molecule in each functional, in our DFT code, 8 runs (1 to 2 atoms): 6 to 19 s each on 8 vCPUs (AMD EPYC).", "a search for forms and paths with the learned potential PET-OMat-S 1.0, which only proposes structures (129 atoms): 3,199 s on 8 vCPUs (AMD EPYC).", "a stretch of the search for the lowest path, which is many r²SCAN relaxations and elastic bands, in our DFT code, 5 runs (129 atoms): 2 to 3,064 s each on 16 vCPUs (AMD EPYC).", "a search for forms and paths with the learned potential PET-MAD-S 1.6, which only proposes structures (129 atoms): 3,240 s on 8 vCPUs (AMD EPYC).", "single points in HSE06, in our DFT code (129 atoms): 51 s on one H200."]}